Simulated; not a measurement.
{"reaction": "NbH3Cp2 + SiH2 → NbH2(SiH3)Cp2", "what": "Insertion in the gas: SiH2 inserts into the Nb–H bond.", "abbreviations": {"Cp": "cyclopentadienyl, C5H5"}, "about": "One reaction of two uncharged molecules in the gas. The first is a precursor for atomic layer or chemical vapour deposition, a fragment of one or the product of its earlier exchanges, and the other a co-reactant, etchant, by-product or radical that it may meet. Such reactions run where doses overlap, and are only analogues of those on a surface. The reaction was listed by rule, so the same pair may react faster in another way, and its molecules may never have been made. Each is taken as a monomer, though some, such as BH3 and many of Al's, dimerise. Formulas show which atoms are joined, and no multiple bonds.", "method": {"program": "PySCF 2.15.1, in Gaussian basis sets with density fitting. Elements beyond Kr have scalar-relativistic core potentials, and lighter ones no relativity.", "search": "The learned potential OrbMol-v2 searched each molecule's shapes, conformers and spins. It sought the path from random guesses with the bonds half made, and by drawing the free molecules together, and followed each saddle down on both sides. Isomers of one complex are taken to interconvert freely.", "structures": "The lowest few forms of each molecule and the lowest path's saddles were relaxed in ωB97X-D3(BJ), in def2-TZVP with def2-SVP on C and H. So were that path's intermediates, and the reactants' complex and the deepest one where the potential binds them by over 34 kJ/mol, in one whole spin. That functional also gave the harmonic vibrations (by finite differences), the dipoles, the Mayer bond orders and the Hirshfeld charges, whose free atoms are spherical, spin-restricted Hartree–Fock ones.", "energies": "Single points on those structures in def2-TZVPD, with no counterpoise correction. ωB97M-V is the main method, and each molecule has the spin that is lowest in it. Open shells are unrestricted, and so is a singlet saddle, pair's complex or molecule with a partly filled d shell, where ωB97X-D3(BJ) finds that lower. Those states were tested for stability only in that functional, from which the others start. The d⁰ molecules of Cr, Ru and Os were tested too, unless a doubt says otherwise, but are taken as open shells only where all four functionals prefer that by 8 kJ/mol or more, since exact exchange favours it. Other singlet molecules are restricted and untested. r²SCAN has no exact exchange, and usually puts barriers too low. Spin–orbit coupling is left out, but for the levels of free O, OH and halogen atoms, which are from separate first-order PBE0 runs in our DFT code.", "thermal_terms": "Ideal gases at 1 bar, of rigid rotors with unscaled harmonic vibrations, each in one conformer. The entropy of modes under about 100 cm⁻¹ is damped by Grimme's formula. All the methods share these terms.", "rates": "Transition-state theory from the free reactants over each saddle, with Eckart's tunnelling. That is in series with their meeting, as hard spheres 5 Å across, and with the products' parting, by detailed balance with such a meeting (or for a single product, with its falling apart at kT/h). They're forward rates, in the limit of high pressure, with any complex in a steady state. An error of 10 kJ/mol changes one eightfold at 300 °C. The shared entropies' error can be tenfold too, and isn't in the spread."}, "known_errors": ["Against measurements on small molecules, ωB97M-V missed three of our five marks. Its reaction enthalpies are off by 7 kJ/mol on average (8%) in 27 cases with no transition metal, which passed, and by 20 (24%) in 14 with one, which missed. Its 16 rates of abstraction are off threefold on average, which passed. Its 12 other rates are off twentyfold, and their changes between like cases by 106%, which missed. The worst are its only two of transition metals: Ti(NMe2)4 with NH3 is ten million times too slow, for no known reason, and Fe(CO)4 with H2, which changes spin, 20,000 times too fast. Its 20 activation energies are off by 7 kJ/mol (42%), which missed. In that order CCSD(T), which lacks that Ti case, is off by 6%, 16%, elevenfold, eightfold and 21%. Four more cases have no calculated rate. Nearly all the rates are of silanes and germanes, and none is of Mo, W, Ru, Rh or Ir, nor of an exchange between centres, a silylation, an addition to an oxo or a transfer of O.", "In 47 random cases with a rate, most of them small, a separate search from other random starts gave one over ten times higher in 1 (2%), by 300,000 times, and over ten times lower in 2.", "DFT refines only the potential's lowest saddle for a stage, unless that fails. "], "molecules": {"NbH3Cp2": {"spin": "singlet", "reacting_bonds": ["Nb–H 1.74 Å, order 0.85"], "charges_e": ["Nb +0.41"], "dipole_D": 2.47, "symmetry_number": 2}, "SiH2": {"spin": "singlet", "dipole_D": 0.27, "symmetry_number": 2}, "NbH2(SiH3)Cp2": {"spin": "singlet", "reacting_bonds": ["Nb–Si 2.55 Å, order 0.87", "Si–H 1.50 Å, order 0.94"], "charges_e": ["Nb +0.39", "Si +0.08"], "dipole_D": 3.93, "symmetry_number": 1}}, "the_parted_bond_in_the_product": "Nb–H 3.45 Å, order 0.00", "reaction_enthalpy_at_298_K_kJ_mol": {"ωB97M-V": -267.4, "PW6B95-D3(BJ)": -284.9, "PBE0-D3(BJ)": -292.0, "r²SCAN-D4": -288.8, "range": "24.6 kJ/mol, 9% of their mean size", "signs": "agree"}, "of_which_zero_point_kJ_mol": 18.8, "reaction_entropy_at_298_K_J_mol_K": -166.4, "ωB97M-V_reaction_free_energy_at_1_bar_kJ_mol": {"100 °C": -205.2, "200 °C": -188.5, "300 °C": -172.0, "400 °C": -155.5}, "paths": [{"whole_spin": "singlet", "tries": 140, "path": "The lowest found. A lower one may exist.", "stages": [{"saddle_between": "the reactants' complex and the product, by descents on the potential, whose saddle is like this one", "imaginary_mode_cm-1": "247i", "enthalpy_over_the_free_reactants_at_298_K_kJ_mol": {"ωB97M-V": -92.1, "PW6B95-D3(BJ)": -116.5, "PBE0-D3(BJ)": -121.3, "r²SCAN-D4": -123.7, "range": "31.6 kJ/mol, 28% of their mean size", "signs": "agree"}, "of_which_zero_point_kJ_mol": 12.9, "entropy_at_298_K_J_mol_K": -154.4, "parting": ["Nb–H 1.88 Å, order 0.45"], "forming": ["Nb–Si 2.90 Å, order 0.63", "Si–H 1.63 Å, order 0.50"], "charge_on_the_first_reactants_atoms_e": 0.36, "structure_Å": "Nb 0.00 0.00 0.00; C -1.36 0.97 1.68; H -2.44 0.97 1.58; C -0.57 -0.05 2.29; H -0.95 -0.96 2.74; C 0.79 0.35 2.23; H 1.64 -0.19 2.63; C 0.84 1.61 1.58; H 1.74 2.18 1.36; C -0.48 2.00 1.24; H -0.77 2.93 0.75; C -1.10 -2.12 0.06; H -1.14 -2.69 0.98; C -0.09 -2.22 -0.94; H 0.79 -2.86 -0.91; C -0.42 -1.31 -1.97; H 0.18 -1.13 -2.86; C -1.64 -0.66 -1.64; H -2.16 0.07 -2.25; C -2.06 -1.17 -0.38; H -2.97 -0.88 0.15; H 1.41 1.11 -0.56; H 1.48 -0.84 0.26; H -0.34 1.33 -1.05; Si 2.45 0.29 -1.52; H 3.54 0.41 -0.47; H 2.59 1.68 -2.13"}], "lowest_complexes_found": [{"what": "the reactants' complex", "enthalpy_over_the_free_reactants_at_298_K_kJ_mol": {"ωB97M-V": -100.2, "PW6B95-D3(BJ)": -117.1, "PBE0-D3(BJ)": -122.6, "r²SCAN-D4": -119.2, "range": "22.4 kJ/mol, 20% of their mean size", "signs": "agree"}, "entropy_at_298_K_J_mol_K": -156.0, "parting": ["Nb–H 1.83 Å, order 0.55"], "forming": ["Nb–Si 3.11 Å, order 0.48", "Si–H 1.73 Å, order 0.39"], "charge_on_the_first_reactants_atoms_e": 0.36}]}], "rates": {"°C": [100, 200, 300, 400], "log10_rate_constant_cm3_per_molecule_and_s": {"ωB97M-V": [-9.4, -9.3, -9.3, -9.2], "PW6B95-D3(BJ)": [-9.4, -9.3, -9.3, -9.2], "PBE0-D3(BJ)": [-9.4, -9.3, -9.3, -9.2], "r²SCAN-D4": [-9.4, -9.3, -9.3, -9.2], "range": [0.0, 0.0, 0.0, 0.0]}, "ωB97M-V_log10_chance_per_collision": [0.0, 0.0, 0.0, 0.0], "ωB97M-V_limited_at_300_°C_by": "the reactants' meeting, so this is only a ceiling, and the need to line up can make the real rate far lower", "ωB97M-V_tunnelling_factor_at_the_highest_saddle": [1.0, 1.0, 1.0, 1.0]}, "doubts": ["A single product has to lose its energy in collisions, so at a reactor's low pressure the rate can be far lower, or the product may fall apart in another way.", "Some of these results are doubtful; see the notes after them."], "notes_on_the_results": {"doubts": ["Its highest saddle lies below the free reactants in electronic energy, where transition-state theory overstates the rate. No barrier was sought on the way into the complex before it."]}, "run_times": ["search over shapes, conformers and spins, with the learned potential OrbMol-v2, 2 runs (3 to 24 atoms): 13 to 170 s each on 4 vCPUs (AMD EPYC, Intel Xeon).", "ωB97X-D3(BJ) relaxations and vibrations, and single points in four functionals, in PySCF, 3 runs (24 to 27 atoms): 2,038 to 4,774 s each on 8 vCPUs (AMD EPYC).", "ωB97X-D3(BJ) relaxations and vibrations, and single points in four functionals, in PySCF (3 atoms): 13 s on 4 vCPUs (AMD EPYC).", "search over shapes, conformers and spins, with the learned potential OrbMol-v2 (27 atoms): 236 s on 16 vCPUs (AMD EPYC).", "search for a reaction's path, with the learned potential OrbMol-v2 (27 atoms): 2,360 s on 16 vCPUs (AMD EPYC).", "ωB97X-D3(BJ) saddle search and vibrations, and single points in four functionals, in PySCF (27 atoms): 3,759 s on 8 vCPUs (AMD EPYC).", "ωB97X-D3(BJ) relaxation of a complex, its vibrations, and single points in four functionals, in PySCF (27 atoms): 4,852 s on 8 vCPUs (Intel Xeon)."]}